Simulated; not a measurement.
{"series": "Mg clusters on Ag(111)", "what_changes": "the number of atoms", "about": "These values are gathered from the members' own records, and the series may have further members that aren't given here. A pair of members is compared in the methods that have both. The methods disagree on it if two put it in opposite orders, each by more than any stated margin, and it's otherwise too close to tell if one is within that margin. Signs are counted likewise. A percentage is null where the mean size is within the margin. Agreement between methods doesn't show that they're right.", "quantities": [{"quantity": "binding of the last atom, against a lone adatom, in eV", "methods_and_checks": ["Slab DFT in our DFT code, on the lowest flat and heaped clusters that a search with learned potentials and DFT found. Each semilocal method relaxed those, and any hybrid's or VASP's values are single points. A positive binding is a gain. One that breaks or much stretches a bond of the slab counts as reacted, and is used only where no other was found, or where most clusters react. A cluster is heaped if an atom sits on top of others, or stands over 1.2 Å above one and clearly further from the slab, so an upright one counts. Any other is called flat, and can be tilted, puckered or even three-dimensional. Either may be a saddle. This method missed our own marks against measurements. In r²SCAN+rVV10, dimers' binding on metals had a median error of 47% (0.09 eV; always guessing the measured median gives 34%), too strong in 6 of 14, with the right sign in 10 of 11 changes over 0.1 eV. Lone atoms' binding, nearly all on metals, had a median error of 26% (0.53 eV; always guessing the measured median gives 15%), too strong in 21 of 26, with the right sign in 48 of 62 changes over 0.1 eV. Whether the flat cluster of six is the lower gave the observed wetting in 50 of 59 pairs, and wrongly said 'wets' in 9 and 'does not wet' in 0, while guessing that metals alone are wetted gets 50. No nitride, silica or passivated face was among these. The search can miss a form's lowest cluster, and the slab, its mesh or a sheet's cell can be too small. A search of twice the effort from another seed, on 25 random pairs whose surface mostly stays intact, ended over 0.1 eV lower for 8 of 129 structures and as much higher for 1 (by at most 1.2 eV, or 11% of that one's binding against free atoms). It found 6 forms that the first hadn't, and missed 3. With a denser mesh (and a metal one layer thicker) or a wider sheet, the binding per atom of 12 clusters of four against free atoms moved by at most 0.09 eV (2%). Heaped less flat moved by at most 0.11 eV (10% of its mean size), but for one case whose new search missed the lowest heap, by 2.0 eV."], "members": [{"member": "2 atoms", "r²SCAN+rVV10": 0.08, "RPBE": 0.13, "PBEsol": -0.06}, {"member": "3 atoms", "r²SCAN+rVV10": 0.34, "RPBE": 0.36, "PBEsol": 0.21}, {"member": "4 atoms", "r²SCAN+rVV10": 0.15, "RPBE": 0.21, "PBEsol": 0.02}, {"member": "5 atoms", "r²SCAN+rVV10": 0.36, "RPBE": 0.4, "PBEsol": 0.21}, {"member": "6 atoms", "r²SCAN+rVV10": 0.39, "RPBE": 0.4, "PBEsol": 0.25}], "agreement": {"margin": 0.05, "all methods": {"on_each_member's_sign": {"agree": 3, "disagree": 1, "too_close_to_tell": 1}, "on_each_pair's_order": {"agree": 7, "disagree": 0, "too_close_to_tell": 3}}, "RPBE against r²SCAN+rVV10": {"on_each_member's_sign": {"agree": 5, "disagree": 0}, "on_each_pair's_order": {"agree": 7, "disagree": 0, "too_close_to_tell": 3}, "mean_difference": 0.036, "mean_absolute_difference_as_percent_of_the_mean_size": 13.6, "mean_absolute_difference_in_changes_between_members_as_percent_of_their_mean_size": 15.7}, "PBEsol against r²SCAN+rVV10": {"on_each_member's_sign": {"agree": 3, "disagree": 1, "too_close_to_tell": 1}, "on_each_pair's_order": {"agree": 7, "disagree": 0, "too_close_to_tell": 3}, "mean_difference": -0.138, "mean_absolute_difference_as_percent_of_the_mean_size": 52.3, "mean_absolute_difference_in_changes_between_members_as_percent_of_their_mean_size": 6.0}}}, {"quantity": "energy per atom over the bulk metal, in eV", "methods_and_checks": ["Slab DFT in our DFT code, on the lowest flat and heaped clusters that a search with learned potentials and DFT found. Each semilocal method relaxed those, and any hybrid's or VASP's values are single points. A positive binding is a gain. One that breaks or much stretches a bond of the slab counts as reacted, and is used only where no other was found, or where most clusters react. A cluster is heaped if an atom sits on top of others, or stands over 1.2 Å above one and clearly further from the slab, so an upright one counts. Any other is called flat, and can be tilted, puckered or even three-dimensional. Either may be a saddle. This method missed our own marks against measurements. In r²SCAN+rVV10, dimers' binding on metals had a median error of 47% (0.09 eV; always guessing the measured median gives 34%), too strong in 6 of 14, with the right sign in 10 of 11 changes over 0.1 eV. Lone atoms' binding, nearly all on metals, had a median error of 26% (0.53 eV; always guessing the measured median gives 15%), too strong in 21 of 26, with the right sign in 48 of 62 changes over 0.1 eV. Whether the flat cluster of six is the lower gave the observed wetting in 50 of 59 pairs, and wrongly said 'wets' in 9 and 'does not wet' in 0, while guessing that metals alone are wetted gets 50. No nitride, silica or passivated face was among these. The search can miss a form's lowest cluster, and the slab, its mesh or a sheet's cell can be too small. A search of twice the effort from another seed, on 25 random pairs whose surface mostly stays intact, ended over 0.1 eV lower for 8 of 129 structures and as much higher for 1 (by at most 1.2 eV, or 11% of that one's binding against free atoms). It found 6 forms that the first hadn't, and missed 3. With a denser mesh (and a metal one layer thicker) or a wider sheet, the binding per atom of 12 clusters of four against free atoms moved by at most 0.09 eV (2%). Heaped less flat moved by at most 0.11 eV (10% of its mean size), but for one case whose new search missed the lowest heap, by 2.0 eV."], "members": [{"member": "2 atoms", "r²SCAN+rVV10": 0.24, "RPBE": 0.37, "PBEsol": 0.12}, {"member": "3 atoms", "r²SCAN+rVV10": 0.14, "RPBE": 0.27, "PBEsol": 0.04}, {"member": "4 atoms", "r²SCAN+rVV10": 0.14, "RPBE": 0.26, "PBEsol": 0.05}, {"member": "5 atoms", "r²SCAN+rVV10": 0.1, "RPBE": 0.22, "PBEsol": 0.02}, {"member": "6 atoms", "r²SCAN+rVV10": 0.06, "RPBE": 0.19, "PBEsol": -0.01}], "agreement": {"margin": 0.04, "all methods": {"on_each_member's_sign": {"agree": 2, "disagree": 0, "too_close_to_tell": 3}, "on_each_pair's_order": {"agree": 6, "disagree": 0, "too_close_to_tell": 4}}, "RPBE against r²SCAN+rVV10": {"on_each_member's_sign": {"agree": 5, "disagree": 0}, "on_each_pair's_order": {"agree": 6, "disagree": 0, "too_close_to_tell": 4}, "mean_difference": 0.126, "mean_absolute_difference_as_percent_of_the_mean_size": 92.6, "mean_absolute_difference_in_changes_between_members_as_percent_of_their_mean_size": 7.5}, "PBEsol against r²SCAN+rVV10": {"on_each_member's_sign": {"agree": 2, "disagree": 0, "too_close_to_tell": 3}, "on_each_pair's_order": {"agree": 6, "disagree": 0, "too_close_to_tell": 4}, "mean_difference": -0.092, "mean_absolute_difference_as_percent_of_the_mean_size": 67.6, "mean_absolute_difference_in_changes_between_members_as_percent_of_their_mean_size": 30.0}}}, {"quantity": "heaped less flat, for the whole cluster (positive if flat is lower), in eV", "methods_and_checks": ["Slab DFT in our DFT code, on the lowest flat and heaped clusters that a search with learned potentials and DFT found. Each semilocal method relaxed those, and any hybrid's or VASP's values are single points. A positive binding is a gain. One that breaks or much stretches a bond of the slab counts as reacted, and is used only where no other was found, or where most clusters react. A cluster is heaped if an atom sits on top of others, or stands over 1.2 Å above one and clearly further from the slab, so an upright one counts. Any other is called flat, and can be tilted, puckered or even three-dimensional. Either may be a saddle. This method missed our own marks against measurements. In r²SCAN+rVV10, dimers' binding on metals had a median error of 47% (0.09 eV; always guessing the measured median gives 34%), too strong in 6 of 14, with the right sign in 10 of 11 changes over 0.1 eV. Lone atoms' binding, nearly all on metals, had a median error of 26% (0.53 eV; always guessing the measured median gives 15%), too strong in 21 of 26, with the right sign in 48 of 62 changes over 0.1 eV. Whether the flat cluster of six is the lower gave the observed wetting in 50 of 59 pairs, and wrongly said 'wets' in 9 and 'does not wet' in 0, while guessing that metals alone are wetted gets 50. No nitride, silica or passivated face was among these. The search can miss a form's lowest cluster, and the slab, its mesh or a sheet's cell can be too small. A search of twice the effort from another seed, on 25 random pairs whose surface mostly stays intact, ended over 0.1 eV lower for 8 of 129 structures and as much higher for 1 (by at most 1.2 eV, or 11% of that one's binding against free atoms). It found 6 forms that the first hadn't, and missed 3. With a denser mesh (and a metal one layer thicker) or a wider sheet, the binding per atom of 12 clusters of four against free atoms moved by at most 0.09 eV (2%). Heaped less flat moved by at most 0.11 eV (10% of its mean size), but for one case whose new search missed the lowest heap, by 2.0 eV."], "members": [{"member": "4 atoms", "r²SCAN+rVV10": 0.81, "RPBE": 0.5, "PBEsol": 0.79}, {"member": "5 atoms", "r²SCAN+rVV10": 0.44, "RPBE": 0.23, "PBEsol": 0.44}, {"member": "6 atoms", "r²SCAN+rVV10": 0.21, "RPBE": 0.08, "PBEsol": 0.24}], "agreement": {"margin": 0.05, "all methods": {"on_each_member's_sign": {"agree": 3, "disagree": 0}, "on_each_pair's_order": {"agree": 3, "disagree": 0}}, "RPBE against r²SCAN+rVV10": {"on_each_member's_sign": {"agree": 3, "disagree": 0}, "on_each_pair's_order": {"agree": 3, "disagree": 0}, "mean_difference": -0.217, "mean_absolute_difference_as_percent_of_the_mean_size": 44.5, "mean_absolute_difference_in_changes_between_members_as_percent_of_their_mean_size": 30.0}, "PBEsol against r²SCAN+rVV10": {"on_each_member's_sign": {"agree": 3, "disagree": 0}, "on_each_pair's_order": {"agree": 3, "disagree": 0}, "mean_difference": 0.00333, "mean_absolute_difference_as_percent_of_the_mean_size": 3.4, "mean_absolute_difference_in_changes_between_members_as_percent_of_their_mean_size": 8.3}}}]}